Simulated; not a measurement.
{"material": "Pnma ZrGe(110) on F-43m SiGe(110)", "family": "metals on semiconductors and insulators", "design": {"substrate": "SiGe", "film": "ZrGe", "fit": 1}, "method": "One abrupt interface between two stoichiometric slabs in vacuum, at 0 K, with the film strained to the substrate. Indices are on the axes of each space group's standard setting. Each crystal was relaxed beforehand in r²SCAN+rVV10 in VASP. The learned potential PET-MAD ranked its faces and endings, and with D3 chose the arrangement, and but for magnetic metals and some other magnets set the film's thinning and inner displacements and each slab's far face, which DFT holds as they are. r²SCAN+rVV10 in our DFT code (PAW, 480 eV, dipole correction) relaxed up to 6 Å on each side of the interface, and the same atoms of each slab alone, for up to three pairs of endings. The values are those of the pair with the highest work of separation less the cost of its two cuts, which is the potential's less what the bare slabs gain in DFT. Band edges are those of the unstrained bulk crystals in HSE06, plus any spin–orbit shift from r²SCAN in VASP, lined up by the atoms' potentials in each slab's middle, and followed to the interface along any field there.", "check_against_measurements": {"summary": "The barriers were compared with published measurements on 249 pairs, whatever face was measured and with a pair's two barriers related by its measured gap, and were 0.45 eV off for electrons and 0.53 for holes (root mean square), with the largest misses on wide gaps. Their differences between two substrates under one metal beat predicting none, though for electrons only narrowly without the gaps of over 5 eV, but those between two metals on one substrate didn't: they were 0.44 eV off against 0.38, though 70% of those measured at 0.2 eV or more had the right sign. The works were compared with those of 62 pairs, mostly from liquid drops on ceramics or glass and then raised by 28% (the median by which the solid metals' calculated surface energies exceed their liquids' measured surface tensions), and were 0.76 J/m² too high on average, most of all on nitrides, SiC and diamond, and their differences were worse than predicting none (1.04 against 0.54 J/m²). The dipole is unchecked. Where two metals' barriers were calculated to differ by 0.65 eV or more, the measured difference was typically a third of that, so a ranking of metals is the calculation's, and may not hold in real contacts. The 25 electron barriers that were calculated at 0.6 eV or less, with 1.5 eV or more for holes, were 0.5 eV too low on average. About a fifth of the library was added after this comparison: most of its magnets, ordered alloys and semimetals, every crystal of over 24 atoms, and those with Pr, Nd or a noble gas. Eleven electron barriers with those metals, seven of them Cr's, were then 0.77 eV off, or 0.43 without Cr on BN, which was 2.2 eV too low. Three more were stopped unfinished.", "properties": {"electron barrier": {"bar": "missed, with an error in a change of substrate of 0.63 eV, against a bar of 0.40 and 1.31 for predicting no change", "least_change_taken_as_resolved": "0.65 eV"}, "hole barrier": {"bar": "missed, with an error in a change of substrate of 0.80 eV, against a bar of 0.40 and 1.71 for predicting no change", "least_change_taken_as_resolved": "0.8 eV"}}, "failed": {"a barrier's change between two metals on one substrate": "an error of 0.44 eV, against a bar of 0.40 and 0.38 for predicting no change", "work of separation": "an error in a change of 1.04 J/m², against a bar of 0.45 and 0.54 for predicting no change"}}, "known_limit": "Against measurements of liquid metals on crystals with a gap, this method's works of separation did worse than predicting no change. They are those of ideal, clean faces, and can be many times the measured ones, above all on diamond, SiC and nitrides. Our DFT code often warns that a k-mesh, which is shifted off Γ, lacks the crystal's symmetry. For 107 bulk crystals with that warning, the HSE06 gaps were within 0.1 eV of VASP's. Its effect on the slabs is untested.", "warnings": ["Nothing tests how far the two crystals would react in time, or whether this interface could be grown. Other faces, endings or oxygen contents can give very different values."], "caution": "Some of these results are doubtful; see the notes after them.", "substrate": {"formula": "SiGe", "space_group": "F-43m", "lattice_lengths_A": [5.53, 5.53, 5.53], "face": "(110)", "cells_in_the_ending": 1, "outer_planes_before_relaxing": "SiGe, SiGe at 2.0 Å", "on_the_relaxed_bare_face": "each element's outermost atom lies at a depth of 0.0 Å for Ge and 0.8 Å for Si", "hse06_gap_eV": 1.01, "r2scan_rvv10_gap_without_spin_orbit_coupling_eV": 0.72, "spin_orbit_coupling_included": true, "bare_ionisation_energy_eV": 5.18, "bare_electron_affinity_eV": 4.17}, "film": {"formula": "ZrGe", "space_group": "Pnma", "lattice_lengths_A": [7.081, 3.903, 5.399], "face": "(110)", "cells_in_the_ending": 1, "outer_planes_before_relaxing": "Zr, Ge at 0.4 Å, Ge at 0.8 Å, Zr at 1.2 Å", "on_the_relaxed_bare_face": "each element's outermost atom lies at a depth of 0.0 Å for Zr and 0.0 Å for Ge", "note": "The lattice lengths are the unstrained crystal's, and the bare levels the strained film's.", "bare_work_function_eV": 3.74}, "fit": "1 cell of ZrGe(110) on 2 of SiGe(110), with [001] along [001], in 43.3 Å² and 80 atoms; the film is strained by +2.4% and −3.3% in the plane and +0.4% along its normal", "values": {"electron_barrier_eV": 0.39, "hole_barrier_eV": 0.62, "work_of_separation_J_per_m2": 2.08, "shortest_distance_across_A": 2.32, "interface_dipole_eV": -0.82}, "standard_errors": {}, "definitions": {"electron_barrier_eV": "The substrate's conduction edge less the Fermi level.", "hole_barrier_eV": "The Fermi level less the substrate's valence edge.", "work_of_separation_J_per_m2": "The energy to part the interface into two relaxed slabs, with the film still strained.", "shortest_distance_across_A": "The shortest distance between an atom of the substrate and one of the film.", "interface_dipole_eV": "How far joining raises the film's levels against the substrate's, from where a common vacuum level puts them."}, "search": ["the learned potential PET-MAD, with D3's dispersion, relaxed 32 placings of 2 pairs of endings, and has a work of separation of 2.30 J/m² for this one", "SiGe ends, before relaxing and in one cell of its face, in SiGe, SiGe at 2.0 Å", "ZrGe ends, before relaxing and in one cell of its face, in Zr, Ge at 0.4 Å, Ge at 0.8 Å, Zr at 1.2 Å", "the far face of SiGe, away from the interface, is capped with hydrogen, which the count of atoms includes"], "other_endings": ["in the same DFT with ZrGe ending in Ge, Zr at 0.4 Å, Zr at 0.9 Å, Ge at 1.4 Å, which ranks 0.08 J/m² behind: electron barrier 0.78 eV, hole barrier 0.23 eV, dipole −0.95 eV and work of separation 2.04 J/m², with a bare work function of 3.99 eV for ZrGe and Ge–Si nearest across (its joined cell's furthest atom, of Si, moved 0.43 Å; less sure, for states deep in a bare slab's gap)"], "bonding": "shortest distance across 2.32 Å (Ge–Si, the film's atom first); contacts within 1.17 times their covalent radii and 0.7 Å of both atoms' shortest: Ge–Si 2.3 per nm² at 2.32 Å, Ge–Ge 4.6 per nm² at 2.52–2.70 Å, Zr–Ge 9.2 per nm² at 2.72–2.97 Å, Zr–Si 9.2 per nm² at 2.76–3.09 Å", "structure": {"cell_A": [[0.0, 5.53, 0.0], [-7.821, 0.0, 0.0], [0.0, 0.0, 48.0]], "symbols": "Ge Si Ge Si Ge Si Ge Si Ge Si Ge Si Ge Si Ge Si Ge Si Ge Si Ge Si Ge Si H H Ge Si Ge Si Ge Si Ge Si Ge Si Ge Si Ge Si Ge Si Ge Si Ge Si Ge Si Ge Si H H Zr Ge Ge Zr Zr Ge Ge Zr Zr Ge Ge Zr Zr Ge Ge Zr Zr Ge Ge Zr Zr Ge Ge Zr Zr Ge Ge Zr", "substrate_atoms": 52, "positions_from_the_learned_potential_A": [[-1.95, 2.75, 7.78], [-7.81, 1.4, 7.76], [-3.9, 0.0, 9.7], [-1.95, 4.15, 9.7], [-1.95, 2.77, 11.65], [-3.91, 1.38, 11.65], [-3.91, 0.0, 13.6], [-1.96, 4.15, 13.6], [-1.96, 2.77, 15.56], [-3.91, 1.38, 15.56], [-3.91, 5.53, 17.52], [-1.96, 4.15, 17.52], [-1.96, 2.77, 19.47], [-3.91, 1.38, 19.47], [-3.91, 0.0, 21.43], [-1.96, 4.15, 21.43], [-1.96, 2.77, 23.38], [-3.91, 1.38, 23.38], [-3.89, 0.01, 25.38], [-1.97, 4.13, 25.35], [-2.01, 2.85, 27.38], [-3.87, 1.34, 27.41], [-3.09, 0.67, 29.61], [-1.96, 4.02, 29.54], [-1.95, 3.64, 6.52], [-7.81, 0.52, 6.55], [-5.86, 2.75, 7.78], [-3.9, 1.4, 7.76], [-7.81, 0.0, 9.7], [-5.86, 4.15, 9.7], [-5.86, 2.77, 11.65], [-7.82, 1.38, 11.65], [0.0, 0.0, 13.6], [-5.87, 4.15, 13.6], [-5.87, 2.77, 15.56], [0.0, 1.38, 15.56], [0.0, 5.53, 17.52], [-5.87, 4.15, 17.52], [-5.87, 2.77, 19.47], [0.0, 1.38, 19.47], [0.0, 0.0, 21.43], [-5.87, 4.15, 21.43], [-5.87, 2.77, 23.38], [0.0, 1.38, 23.38], [-0.03, 5.5, 25.29], [-5.86, 4.16, 25.31], [-5.86, 2.64, 27.17], [-0.08, 1.39, 27.19], [-0.03, 5.41, 29.02], [-6.13, 3.82, 29.17], [-5.86, 3.64, 6.52], [-3.9, 0.52, 6.55], [-5.18, 3.7, 41.48], [-5.91, 0.93, 41.45], [-2.54, 3.95, 41.18], [-3.29, 1.07, 40.49], [-0.3, 5.2, 40.03], [-0.96, 2.36, 39.97], [-5.53, 5.13, 39.24], [-6.29, 2.45, 38.87], [-3.27, 3.85, 38.37], [-4.03, 1.24, 37.89], [-0.7, 3.94, 37.61], [-1.45, 1.1, 37.2], [-6.3, 5.21, 36.63], [-7.04, 2.32, 36.24], [-3.69, 5.09, 35.9], [-4.48, 2.46, 35.45], [-1.45, 3.89, 34.95], [-2.23, 1.27, 34.51], [-6.71, 4.0, 34.19], [-7.47, 1.11, 33.78], [-4.49, 5.27, 33.29], [-5.24, 2.39, 32.79], [-1.91, 5.18, 32.49], [-2.65, 2.49, 31.9], [-7.49, 3.89, 31.56], [-0.4, 1.25, 31.1], [-4.46, 4.21, 30.72], [-5.64, 1.23, 30.38]], "relaxed_positions_A": [[-1.95, 2.75, 7.78], [-7.81, 1.4, 7.76], [-3.9, 0.0, 9.7], [-1.95, 4.15, 9.7], [-1.95, 2.77, 11.65], [-3.91, 1.38, 11.65], [-3.91, 0.0, 13.6], [-1.96, 4.15, 13.6], [-1.96, 2.77, 15.56], [-3.91, 1.38, 15.56], [-3.91, 5.53, 17.52], [-1.96, 4.15, 17.52], [-1.96, 2.77, 19.47], [-3.91, 1.38, 19.47], [-3.91, 0.0, 21.43], [-1.96, 4.15, 21.43], [-1.96, 2.77, 23.38], [-3.91, 1.38, 23.38], [-3.88, 0.01, 25.37], [-1.95, 4.14, 25.34], [-2.0, 2.87, 27.37], [-3.84, 1.33, 27.39], [-3.1, 0.69, 29.63], [-1.99, 4.01, 29.55], [-1.95, 3.64, 6.52], [-7.81, 0.52, 6.55], [-5.86, 2.75, 7.78], [-3.9, 1.4, 7.76], [-7.81, 0.0, 9.7], [-5.86, 4.15, 9.7], [-5.86, 2.77, 11.65], [-7.82, 1.38, 11.65], [0.0, 0.0, 13.6], [-5.87, 4.15, 13.6], [-5.87, 2.77, 15.56], [0.0, 1.38, 15.56], [0.0, 5.53, 17.52], [-5.87, 4.15, 17.52], [-5.87, 2.77, 19.47], [0.0, 1.38, 19.47], [0.0, 0.0, 21.43], [-5.87, 4.15, 21.43], [-5.87, 2.77, 23.38], [0.0, 1.38, 23.38], [-0.02, 5.51, 25.31], [-5.85, 4.16, 25.32], [-5.84, 2.65, 27.18], [-0.07, 1.41, 27.22], [-0.05, 5.41, 29.06], [-6.12, 3.82, 29.19], [-5.86, 3.64, 6.52], [-3.9, 0.52, 6.55], [-5.27, 3.73, 41.52], [-6.0, 0.96, 41.5], [-2.63, 3.98, 41.23], [-3.38, 1.1, 40.54], [-0.38, 5.23, 40.08], [-1.04, 2.39, 40.02], [-5.61, 5.16, 39.29], [-6.38, 2.48, 38.92], [-3.36, 3.88, 38.42], [-4.12, 1.27, 37.94], [-0.79, 3.98, 37.66], [-1.54, 1.14, 37.25], [-6.38, 5.24, 36.68], [-7.13, 2.35, 36.29], [-3.78, 5.13, 35.95], [-4.53, 2.48, 35.47], [-1.52, 3.93, 35.0], [-2.27, 1.28, 34.53], [-6.77, 4.01, 34.23], [-7.49, 1.13, 33.82], [-4.54, 5.29, 33.32], [-5.24, 2.43, 32.81], [-1.95, 5.19, 32.52], [-2.64, 2.49, 31.87], [-7.49, 3.9, 31.58], [-0.36, 1.25, 31.15], [-4.49, 4.21, 30.79], [-5.64, 1.26, 30.42]], "largest_force_eV_per_A": 0.024}, "notes_on_the_results": {"warnings": ["Alone, the slab of SiGe has states deep in its gap, as a face that isn't fully reconstructed does. Its bare levels, the dipole and the work may therefore be far from a real surface's, and so may the line-up where the crystals hardly bond."]}, "run_times": ["structure search with the learned potential PET-MAD and D3 (80 atoms): 215 s on 16 vCPUs (AMD EPYC).", "r²SCAN+rVV10 potentials and edges of a bulk crystal in our DFT code (2 atoms): 3 s on 16 vCPUs (AMD EPYC).", "HSE06 band edges of a bulk crystal in our DFT code (2 atoms): 4 s on 16 vCPUs (AMD EPYC).", "r²SCAN+rVV10 relaxation of a slab in our DFT code, 5 runs (28 to 80 atoms): 27 to 115 s each on 16 vCPUs (AMD EPYC).", "r²SCAN+rVV10 single point of a slab in our DFT code, 5 runs (28 to 80 atoms): 16 to 115 s each on 16 vCPUs (AMD EPYC)."]}